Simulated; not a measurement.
{"property": "segregation of a dopant, solute or vacancy to a planar fault", "host": "Ge", "host_structure": "diamond-cubic", "fault": "coherent twin boundary on (1 1 1)", "guest": "interstitial K, at a charge of +1", "series": ["Interstitials at the coherent twin boundary on (1 1 1) in diamond-cubic Ge"], "definition": "A segregation energy is that of the cell with the guest at a site, less that with it at the reference, 6.2 Å from the fault's middle. A negative one means that the fault binds the guest. The cell has a uniform background of opposite charge, and no free carriers. The record is for this charge alone, which needn't be the stable one.", "method": "r²SCAN in VASP 6.6.1, with plane waves and PAW, in a fixed periodic cell of 240 sites, in which the faults lie 16 Å apart and the guest 13.9 Å from its images. The learned potential PET-MAD, which knows no charge, relaxed 17 starts, in the empty spheres and bonds near the fault and far from it. r²SCAN relaxed every atom from 12 starts, among them the potential's lowest forms, shaken and without symmetry. It took the PAW files Ge and K_sv, and our own optimiser moved the atoms. Any Bader charges are critic2's, on VASP's grid, and any moments are within the PAW spheres. The plane waves had a cutoff of 350 eV, with Gaussian smearing of 0.01 eV, and energies are taken to zero width. The k-mesh was 2×2×1, shifted off Γ. Each final structure was run with and without spin, unless it had closed shells and a gap of over 0.4 eV, and the lower state kept. HSE06 and PBEsol repeated the main sites as single points on r²SCAN's structures, at 350 and 350 eV. The structures were scaled by 1.004 for PBEsol, which brings the pure host to that functional's own volume. HSE06 began from r²SCAN's spin, at the one k-point (¼, ¼, ¼) and with a coarser grid for the orbitals, and its energies add r²SCAN's change from those to its own mesh and grid. There is no spin–orbit coupling, and no vibration or temperature. Neighbours are listed out to 3.00 Å, or to 1.22 times the nearest one's distance if that is more. The clean fault's and the perfect crystal's values are from smaller cells, with their own meshes and cutoffs. VASP's warning BRMIX is harmless where it comes from starting a charged cell with neutral atoms' densities.", "known_errors": "No segregation energy has been checked against a measurement. Wider or longer cells moved ten guests' energies by 0.003 eV (3%) on average, and at most by 0.019. A search with about three times the starts, and harder shakes, changed one of 32 cases drawn at random by over 0.01 eV: an interstitial H, by 0.08. None of those guests had a lone pair. Any checks and tests that are quoted were made in another program, our DFT code, on like cells. On 33 cases in semiconductors, the two programs' segregation energies differed on average by 0.005 eV (2%) in r²SCAN and 0.004 (2%) in HSE06, and at most by 0.04 of 1.5 eV.", "segregation_energy_on_the_lowest_site_found_in_the_fault's_own_layers_eV": {"r2SCAN": -1.285, "HSE06": -1.264, "PBEsol": -1.161}, "agreement": "The methods agree on the sign. They span 0.124, or 10% of their mean size.", "sites": [{"height_ang": 0.0, "segregation_energy_eV": {"r2SCAN": -1.285, "HSE06": -1.264, "PBEsol": -1.161}, "r2SCAN": {"neighbours_ang": "6 Ge at 2.808, 6 Ge at 3.144", "bader_charge_e": 0.6, "gap_on_a_mesh_that_misses_the_band_edges_eV": 0.8}}, {"height_ang": 2.88, "segregation_energy_eV": {"r2SCAN": -0.015}, "r2SCAN": {"neighbours_ang": "4 Ge at 2.696, 3 Ge at 2.946, 3 Ge at 2.951", "bader_charge_e": 0.6, "gap_on_a_mesh_that_misses_the_band_edges_eV": 0.78}}, {"height_ang": 3.69, "segregation_energy_eV": {"r2SCAN": -0.009}, "r2SCAN": {"neighbours_ang": "4 Ge at 2.697, 3 Ge at 2.943, 3 Ge at 2.953", "bader_charge_e": 0.6, "gap_on_a_mesh_that_misses_the_band_edges_eV": 0.81}}, {"height_ang": -6.16, "role": "the reference", "stands_at_eV": 0.0, "r2SCAN": {"neighbours_ang": "4 Ge at 2.696, 4 Ge at 2.947, 2 Ge at 2.951", "bader_charge_e": 0.6, "gap_on_a_mesh_that_misses_the_band_edges_eV": 0.83}}, {"height_ang": 6.97, "segregation_energy_eV": {"r2SCAN": 0.003}, "r2SCAN": {"neighbours_ang": "4 Ge at 2.696, 3 Ge at 2.946, 3 Ge at 2.951", "bader_charge_e": 0.6, "gap_on_a_mesh_that_misses_the_band_edges_eV": 0.83}}], "clean_fault_r2SCAN": {"energy_mJ_per_m2": 33.8, "expansion_along_the_normal_ang": 0.009, "volume_for_each_site_ang3": 22.92}, "perfect_crystal_r2SCAN": {"space_group": "Fd-3m (227)", "unstrained_cell_to_which_the_indices_refer": {"a_ang": 5.68, "b_ang": 5.68, "c_ang": 5.68, "alpha": 90.0, "beta": 90.0, "gamma": 90.0}, "bulk_modulus_at_fixed_shape_and_sites_GPa": 73, "unstrained_gap_on_its_own_denser_mesh_eV": 0.37}, "structures_r2SCAN": {"about": "The atoms are those nearest the guest, in Å from it, with z along the fault's normal.", "cell_ang": [[12.049, -6.957, 0.0], [0.0, 13.913, 0.0], [0.0, 0.0, 32.812]], "at_a_height_of_0.0_ang": ["K 0.000 0.000 0.000", "Ge 2.157 1.243 1.298", "Ge -2.156 1.244 -1.300", "Ge -2.156 1.245 1.299", "Ge 0.000 -2.491 1.298", "Ge 2.157 1.243 -1.301", "Ge 0.000 -2.491 -1.301", "Ge 0.000 2.351 2.085", "Ge 2.036 -1.178 2.084", "Ge 0.000 2.350 -2.087", "Ge -2.038 -1.177 2.084", "Ge -2.037 -1.177 -2.087", "Ge 2.036 -1.179 -2.088"], "at_the_reference": ["K 0.000 0.000 0.000", "Ge -0.002 2.537 0.906", "Ge -2.199 -1.270 0.905", "Ge 2.198 -1.271 0.906", "Ge -0.002 -0.002 -2.698", "Ge -0.001 2.405 -1.700", "Ge 2.084 -1.206 -1.700", "Ge -2.085 -1.205 -1.701", "Ge 2.079 1.199 1.713", "Ge -2.080 1.200 1.714", "Ge 0.000 -2.404 1.714"]}, "run_times": ["r²SCAN relaxation of the perfect crystal, in VASP (2 atoms): 169 s on 16 vCPUs (AMD EPYC).", "r²SCAN relaxation of a fault, with single points of it and of the perfect crystal, in VASP (20 atoms): 282 s on 32 vCPUs (AMD EPYC).", "a search of a guest's sites and forms on the learned potential PET-MAD (240 atoms): 145 s on 16 vCPUs (AMD EPYC).", "r²SCAN runs of the wide cell without a guest, in VASP, 2 runs (240 atoms): 891 to 3,998 s each on 32 vCPUs (AMD EPYC).", "r²SCAN relaxation and single point of a guest at one site, in VASP, 12 runs (241 atoms): 1,934 to 6,398 s each on 32 vCPUs (AMD EPYC, Intel Xeon).", "HSE06 single points on r²SCAN's structures, in VASP, 2 runs (241 atoms): 5,331 to 7,337 s each on 32 vCPUs (AMD EPYC, Intel Xeon).", "PBEsol search for the perfect crystal's volume, in VASP (2 atoms): 15 s on 16 vCPUs (AMD EPYC).", "PBEsol single points on r²SCAN's structures, in VASP, 2 runs (241 atoms): 407 to 535 s each on 32 vCPUs (AMD EPYC)."]}